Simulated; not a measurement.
{"material": "amorphous C₄₂H₃₉Si₁₉ at 1.384 g/cm³", "nominal_atomic_percent": {"C": 42.0, "H": 39.0, "Si": 19.0}, "how_its_cells_were_made": "Learned potentials, and not DFT, cooled six melts of 100 to 160 atoms. What became of them is those potentials' outcome in so small a cell, and needn't hold for a real film.", "remarks": ["Some of these results are doubtful; see the notes after them."], "no_result": "Its thermal conductivity was to be calculated by the theory of Allen and Feldman, in r²SCAN+rVV10 by the DFT code. Our mean needs 3 amorphous cells with a value, and it had 0.", "notes_on_the_results": {"remarks": ["At this density 6 of the 6 melts ended with a large hole, or with no network that runs through the cell in all three directions, and are left out."]}}